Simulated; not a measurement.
{"material": "P4₁32 Ta₃Al₂C(100) on I4/mmm SrO₂(001)", "family": "metals on semiconductors and insulators", "design": {"substrate": "SrO2", "film": "Ta3Al2C", "fit": 1}, "method": "One abrupt interface between two stoichiometric slabs in vacuum, at 0 K, with the film strained to the substrate. Indices are on the axes of each space group's standard setting. Each crystal was relaxed beforehand in r²SCAN+rVV10 in VASP. The learned potential PET-MAD ranked its faces and endings, and with D3 chose the arrangement, and but for magnetic metals and some other magnets set the film's thinning and inner displacements and each slab's far face, which DFT holds as they are. r²SCAN+rVV10 in our DFT code (PAW, 480 eV, dipole correction) relaxed up to 6 Å on each side of the interface, and the same atoms of each slab alone, for up to three pairs of endings. The values are those of the pair with the highest work of separation less the cost of its two cuts, which is the potential's less what the bare slabs gain in DFT. Band edges are those of the unstrained bulk crystals in HSE06, plus any spin–orbit shift from r²SCAN in VASP, lined up by the atoms' potentials in each slab's middle, and followed to the interface along any field there.", "check_against_measurements": {"summary": "The barriers were compared with published measurements on 249 pairs, whatever face was measured and with a pair's two barriers related by its measured gap, and were 0.45 eV off for electrons and 0.53 for holes (root mean square), with the largest misses on wide gaps. Their differences between two substrates under one metal beat predicting none, though for electrons only narrowly without the gaps of over 5 eV, but those between two metals on one substrate didn't: they were 0.44 eV off against 0.38, though 70% of those measured at 0.2 eV or more had the right sign. The works were compared with those of 62 pairs, mostly from liquid drops on ceramics or glass and then raised by 28% (the median by which the solid metals' calculated surface energies exceed their liquids' measured surface tensions), and were 0.76 J/m² too high on average, most of all on nitrides, SiC and diamond, and their differences were worse than predicting none (1.04 against 0.54 J/m²). The dipole is unchecked. Where two metals' barriers were calculated to differ by 0.65 eV or more, the measured difference was typically a third of that, so a ranking of metals is the calculation's, and may not hold in real contacts. The 25 electron barriers that were calculated at 0.6 eV or less, with 1.5 eV or more for holes, were 0.5 eV too low on average. About a fifth of the library was added after this comparison: most of its magnets, ordered alloys and semimetals, every crystal of over 24 atoms, and those with Pr, Nd or a noble gas. Eleven electron barriers with those metals, seven of them Cr's, were then 0.77 eV off, or 0.43 without Cr on BN, which was 2.2 eV too low. Three more were stopped unfinished.", "properties": {"electron barrier": {"bar": "missed, with an error in a change of substrate of 0.63 eV, against a bar of 0.40 and 1.31 for predicting no change", "least_change_taken_as_resolved": "0.65 eV"}, "hole barrier": {"bar": "missed, with an error in a change of substrate of 0.80 eV, against a bar of 0.40 and 1.71 for predicting no change", "least_change_taken_as_resolved": "0.8 eV"}}, "failed": {"a barrier's change between two metals on one substrate": "an error of 0.44 eV, against a bar of 0.40 and 0.38 for predicting no change", "work of separation": "an error in a change of 1.04 J/m², against a bar of 0.45 and 0.54 for predicting no change"}}, "known_limit": "Against measurements of liquid metals on crystals with a gap, this method's works of separation did worse than predicting no change. They are those of ideal, clean faces, and can be many times the measured ones, above all on diamond, SiC and nitrides. Our DFT code often warns that a k-mesh, which is shifted off Γ, lacks the crystal's symmetry. For 107 bulk crystals with that warning, the HSE06 gaps were within 0.1 eV of VASP's. Its effect on the slabs is untested.", "warnings": ["Nothing tests how far the two crystals would react in time, or whether this interface could be grown. Other faces, endings or oxygen contents can give very different values."], "caution": "Some of these results are doubtful; see the notes after them.", "substrate": {"formula": "SrO2", "space_group": "I4/mmm", "lattice_lengths_A": [3.532, 3.532, 6.64], "face": "(001)", "cells_in_the_ending": 1, "outer_planes_before_relaxing": "O, Sr at 0.7 Å, O at 1.5 Å", "on_the_relaxed_bare_face": "each element's outermost atom lies at a depth of 0.0 Å for O and 0.8 Å for Sr", "hse06_gap_eV": 4.7, "r2scan_rvv10_gap_without_spin_orbit_coupling_eV": 3.46, "spin_orbit_coupling_included": true, "bare_ionisation_energy_eV": 5.97, "bare_electron_affinity_eV": 1.27}, "film": {"formula": "Ta3Al2C", "space_group": "P4_132", "lattice_lengths_A": [7.043, 7.043, 7.043], "face": "(100)", "cells_in_the_ending": 1, "outer_planes_before_relaxing": "TaAl, TaAl at 0.9 Å, TaC at 1.4 Å, TaAl at 1.8 Å", "on_the_relaxed_bare_face": "each element's outermost atom lies at a depth of 0.0 Å for Al, 0.3 Å for Ta and 1.2 Å for C", "note": "The lattice lengths are the unstrained crystal's, and the bare levels the strained film's.", "bare_work_function_eV": 4.27}, "fit": "1 cell of Ta₃Al₂C(100) on 4 of SrO₂(001), with [001] along [100], in 49.9 Å² and 114 atoms; the film is strained by +0.3% and +0.3% in the plane and −0.1% along its normal", "values": {"electron_barrier_eV": 1.15, "hole_barrier_eV": 3.56, "work_of_separation_J_per_m2": 6.86, "shortest_distance_across_A": 1.73, "interface_dipole_eV": 1.86}, "standard_errors": {}, "definitions": {"electron_barrier_eV": "The substrate's conduction edge less the Fermi level.", "hole_barrier_eV": "The Fermi level less the substrate's valence edge.", "work_of_separation_J_per_m2": "The energy to part the interface into two relaxed slabs, with the film still strained.", "shortest_distance_across_A": "The shortest distance between an atom of the substrate and one of the film.", "interface_dipole_eV": "How far joining raises the film's levels against the substrate's, from where a common vacuum level puts them."}, "search": ["the learned potential PET-MAD, with D3's dispersion, relaxed 30 placings of 3 pairs of endings, and has a work of separation of 6.63 J/m² for this one", "SrO₂ ends, before relaxing and in one cell of its face, in O, Sr at 0.7 Å, O at 1.5 Å", "Ta₃Al₂C ends, before relaxing and in one cell of its face, in TaAl, TaAl at 0.9 Å, TaC at 1.4 Å, TaAl at 1.8 Å", "Ta₃Al₂C is chiral, and the search may have laid it in either hand"], "other_endings": ["in the same DFT with Ta₃Al₂C ending in TaAl, TaC at 0.6 Å, TaAl at 1.0 Å, TaAl at 1.8 Å, which ranks 0.40 J/m² behind: electron barrier 2.54 eV, hole barrier 2.17 eV, dipole +0.29 eV and work of separation 6.51 J/m², with a bare work function of 4.09 eV for Ta₃Al₂C and Al–O nearest across (its joined cell's furthest atom, of O, moved 3.13 Å; less sure, for a rearranged joined cell and the start of a reaction or of mixing)"], "bonding": "shortest distance across 1.73 Å (Al–O, the film's atom first); contacts within 1.17 times their covalent radii and 0.7 Å of both atoms' shortest: Al–O 14.0 per nm² at 1.73–2.00 Å, Ta–O 14.0 per nm² at 1.97–2.34 Å", "structure": {"cell_A": [[7.063, 0.0, 0.0], [0.0, 7.063, 0.0], [0.0, 0.0, 44.8]], "symbols": "O Sr O O Sr O O Sr O O Sr O O Sr O O Sr O O Sr O O Sr O O Sr O O Sr O O Sr O O Sr O O Sr O O Sr O O Sr O O Sr O O Sr O O Sr O O Sr O O Sr O O Sr O O Sr O O Sr O O Sr O Ta C Al Ta Ta Al Ta C Al Ta Ta Al Ta C Al Ta Ta Al Ta C Al Ta Ta Al Ta C Al Ta Ta Al Ta C Al Ta Ta Al Ta C Al Ta Ta Al", "substrate_atoms": 72, "positions_from_the_learned_potential_A": [[3.53, 3.52, 6.71], [1.76, 1.76, 7.51], [3.53, 3.53, 8.22], [1.76, 1.77, 10.07], [7.06, 0.0, 10.82], [1.77, 1.77, 11.56], [0.0, 0.0, 13.38], [1.77, 1.77, 14.13], [0.0, 0.0, 14.88], [1.77, 1.77, 16.7], [0.0, 0.0, 17.45], [1.77, 1.77, 18.2], [0.0, 0.0, 20.02], [1.78, 1.77, 20.56], [7.05, 0.14, 21.48], [1.74, 1.68, 24.68], [7.03, 7.0, 23.78], [2.56, 5.02, 26.15], [3.53, 7.06, 6.71], [1.76, 5.29, 7.51], [3.53, 7.06, 8.22], [1.76, 5.3, 10.07], [7.06, 3.53, 10.82], [1.77, 5.3, 11.56], [0.0, 3.53, 13.38], [1.77, 5.3, 14.13], [0.0, 3.53, 14.88], [1.77, 5.3, 16.7], [0.0, 3.53, 17.45], [1.77, 5.3, 18.2], [0.0, 3.53, 20.02], [1.8, 5.29, 20.86], [0.04, 3.42, 21.5], [1.78, 5.35, 23.35], [0.2, 3.71, 23.87], [3.46, 0.51, 26.4], [7.06, 3.52, 6.71], [5.29, 1.76, 7.51], [7.06, 3.53, 8.22], [5.29, 1.77, 10.07], [3.53, 0.0, 10.82], [5.3, 1.77, 11.56], [3.53, 0.0, 13.38], [5.3, 1.77, 14.13], [3.53, 0.0, 14.88], [5.3, 1.77, 16.7], [3.53, 0.0, 17.45], [5.3, 1.77, 18.2], [3.53, 0.0, 20.02], [5.29, 1.8, 20.66], [3.59, 0.11, 21.52], [5.46, 1.98, 24.23], [3.5, 6.89, 23.98], [4.57, 2.79, 26.81], [7.06, 7.06, 6.71], [5.29, 5.29, 7.51], [7.06, 7.06, 8.22], [5.29, 5.3, 10.07], [3.53, 3.53, 10.82], [5.3, 5.3, 11.56], [3.53, 3.53, 13.38], [5.3, 5.3, 14.13], [3.53, 3.53, 14.88], [5.3, 5.3, 16.7], [3.53, 3.53, 17.45], [5.3, 5.3, 18.2], [3.53, 3.53, 20.02], [5.29, 5.28, 20.84], [3.52, 3.43, 21.53], [5.31, 5.3, 23.66], [3.63, 3.58, 24.29], [6.75, 0.27, 26.12], [6.87, 0.19, 38.09], [4.15, 4.33, 38.04], [2.41, 1.34, 37.99], [4.95, 2.46, 37.86], [4.4, 6.21, 37.27], [7.04, 4.68, 37.15], [2.75, 3.85, 36.53], [5.64, 0.86, 36.59], [1.73, 6.53, 36.21], [0.32, 2.1, 36.08], [3.91, 1.44, 35.42], [5.3, 4.04, 35.26], [6.2, 6.72, 34.86], [2.11, 2.6, 34.87], [3.51, 5.79, 34.48], [0.91, 4.39, 34.29], [1.54, 0.88, 33.66], [6.03, 2.25, 33.49], [3.31, 3.21, 33.11], [0.35, 6.17, 33.12], [4.27, 0.5, 32.73], [5.65, 4.97, 32.55], [2.12, 5.62, 31.92], [0.74, 3.02, 31.75], [6.83, 0.29, 31.34], [3.9, 4.42, 31.37], [2.49, 1.25, 30.97], [5.09, 2.66, 30.79], [4.41, 6.15, 30.12], [7.03, 4.78, 30.01], [2.65, 3.81, 29.68], [5.6, 0.85, 29.61], [1.77, 6.53, 29.2], [0.27, 2.08, 29.11], [3.92, 1.59, 28.35], [5.43, 4.01, 28.05], [6.37, 6.66, 28.03], [2.07, 2.64, 27.94], [3.63, 5.95, 27.32], [1.16, 4.4, 27.33], [1.55, 1.17, 26.58], [5.9, 1.87, 26.06]], "relaxed_positions_A": [[3.53, 3.52, 6.71], [1.76, 1.76, 7.51], [3.53, 3.53, 8.22], [1.76, 1.77, 10.07], [7.06, 0.0, 10.82], [1.77, 1.77, 11.56], [0.0, 0.0, 13.38], [1.77, 1.77, 14.13], [0.0, 0.0, 14.88], [1.77, 1.77, 16.7], [0.0, 0.0, 17.45], [1.77, 1.77, 18.2], [0.0, 0.0, 20.02], [1.77, 1.78, 20.6], [7.08, 0.13, 21.49], [1.86, 1.8, 24.4], [7.09, 6.93, 23.84], [3.13, 5.5, 26.0], [3.53, 7.06, 6.71], [1.76, 5.29, 7.51], [3.53, 7.06, 8.22], [1.76, 5.3, 10.07], [7.06, 3.53, 10.82], [1.77, 5.3, 11.56], [0.0, 3.53, 13.38], [1.77, 5.3, 14.13], [0.0, 3.53, 14.88], [1.77, 5.3, 16.7], [0.0, 3.53, 17.45], [1.77, 5.3, 18.2], [0.0, 3.53, 20.02], [1.77, 5.28, 20.88], [-0.0, 3.4, 21.5], [1.73, 5.28, 23.33], [0.03, 3.63, 23.94], [3.73, 0.98, 26.28], [7.06, 3.52, 6.71], [5.29, 1.76, 7.51], [7.06, 3.53, 8.22], [5.29, 1.77, 10.07], [3.53, 0.0, 10.82], [5.3, 1.77, 11.56], [3.53, 0.0, 13.38], [5.3, 1.77, 14.13], [3.53, 0.0, 14.88], [5.3, 1.77, 16.7], [3.53, 0.0, 17.45], [5.3, 1.77, 18.2], [3.53, 0.0, 20.02], [5.28, 1.77, 20.68], [3.52, 0.11, 21.5], [5.27, 1.78, 24.06], [3.49, 6.96, 23.89], [5.22, 3.12, 26.7], [7.06, 7.06, 6.71], [5.29, 5.29, 7.51], [7.06, 7.06, 8.22], [5.29, 5.3, 10.07], [3.53, 3.53, 10.82], [5.3, 5.3, 11.56], [3.53, 3.53, 13.38], [5.3, 5.3, 14.13], [3.53, 3.53, 14.88], [5.3, 5.3, 16.7], [3.53, 3.53, 17.45], [5.3, 5.3, 18.2], [3.53, 3.53, 20.02], [5.29, 5.28, 20.93], [3.52, 3.42, 21.51], [5.33, 5.31, 23.42], [3.54, 3.76, 24.12], [7.01, 1.05, 26.0], [7.42, 0.59, 38.0], [4.7, 4.73, 37.95], [2.95, 1.74, 37.9], [5.5, 2.86, 37.77], [4.94, 6.61, 37.18], [7.59, 5.08, 37.06], [3.29, 4.25, 36.43], [6.18, 1.26, 36.5], [2.28, 6.93, 36.12], [0.87, 2.5, 35.99], [4.46, 1.84, 35.33], [5.84, 4.44, 35.17], [6.75, 7.12, 34.77], [2.65, 3.0, 34.78], [4.06, 6.19, 34.39], [1.45, 4.79, 34.2], [2.09, 1.28, 33.57], [6.58, 2.65, 33.4], [3.86, 3.61, 33.02], [0.89, 6.57, 33.03], [4.81, 0.9, 32.64], [6.19, 5.37, 32.46], [2.67, 6.01, 31.84], [1.28, 3.43, 31.66], [7.37, 0.67, 31.23], [4.48, 4.81, 31.26], [3.04, 1.65, 30.9], [5.61, 3.0, 30.66], [4.96, 6.57, 30.02], [7.54, 5.16, 29.85], [3.21, 4.24, 29.6], [6.18, 1.32, 29.39], [2.28, 6.95, 29.1], [0.95, 2.48, 29.07], [4.25, 1.92, 28.36], [6.05, 4.3, 27.8], [6.85, 7.1, 27.85], [2.66, 3.14, 27.8], [4.18, 6.34, 27.23], [1.7, 4.79, 27.17], [1.8, 1.75, 26.42], [5.36, 1.65, 25.79]], "largest_force_eV_per_A": 0.046}, "notes_on_the_results": {"warnings": ["The joined cell has rearranged, moving an atom of O in SrO₂ by 4.1 Å and an atom of Al in Ta₃Al₂C by 1.7 Å, and another search could end elsewhere.", "The crystals have begun to react or mix, and the values include that. These atoms have lost at least half of their shortest bonds to their own crystal, and are bonded to the other: 1 O of SrO₂ (from O to Ta) and 5 O of SrO₂ (from O to Al)."]}, "run_times": ["structure search with the learned potential PET-MAD and D3 (114 atoms): 471 s on 16 vCPUs (AMD EPYC).", "r²SCAN+rVV10 potentials and edges of a bulk crystal in our DFT code (3 atoms): 7 s on 16 vCPUs (Intel Xeon).", "HSE06 band edges of a bulk crystal in our DFT code (3 atoms): 8 s on 16 vCPUs (Intel Xeon).", "r²SCAN+rVV10 relaxation of a slab in our DFT code, 6 runs (42 to 114 atoms): 50 to 759 s each on 16 vCPUs (Intel Xeon).", "r²SCAN+rVV10 single point of a slab in our DFT code, 5 runs (42 to 114 atoms): 48 to 602 s each on 16 vCPUs (Intel Xeon)."]}